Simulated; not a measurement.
{"property": "migration barrier, by several methods", "host": "C", "host_structure": "diamond-cubic", "defect": "interstitial Ru", "charge": 0, "unpaired_electrons": 2, "definition": "The highest point of the lowest path that was found on which the guest can travel without end in at least one direction, counted from the defect's lowest form (a form is a relaxed local minimum), at a fixed charge and spin. As for diffusion in equilibrium, the path needn't pass through that form, though a guest that starts there has to get out of it first. The guest may take a host atom's site while that atom stays beside it (within 3.3 Å for the lowest form, unless the path has a lower one, and about 4.7 Å on the way, or 0.3 Å more in the larger cell). It leaves out the energy to form the defect, and any trapping at others. That path is r²SCAN's, for travel in all three dimensions. A rough first look in r²SCAN tried the charges +4, +3, +2, +1 and 0, and set aside +4 and +3, for which it had no lowest form that held its carriers. This one was taken as the lowest of the rest over part of the gap. It needn't be the stable one at a given Fermi level.", "in_every_method": "The structures are r²SCAN's, in fixed supercells on the host's r²SCAN lattice, and the other methods' values are at those. A method shares the doubts of those that it builds on. There is no zero-point, thermal or spin–orbit term, and the two functionals have no added dispersion term. The number of unpaired electrons is held.", "check_against_measurements": "The measured barriers were of guests and vacancies, mostly in silicon, all under 2.1 eV, and none of a halogen. RPA+ and CCSD(T) came no nearer than r²SCAN. The search can miss a lower form or path, which no later method would mend, and a measured barrier can include trapping or be along a harder direction.", "methods": [{"method": "r²SCAN", "program": "dft", "how": "Plane-wave PAW DFT, on the host's r²SCAN lattice, with the supercell fixed and all atoms free. Forms were relaxed from many starts and joined by climbing-image elastic bands, in r²SCAN at 420 eV, in 128 sites with one mean-value k-point. The search then went on from its low forms and hops in 432 sites with the Γ point. In all it took 414 relaxations and 403 bands in r²SCAN. r²SCAN's barrier is from single points on the deciding structures, at 520 eV with one mean-value k-point. Those runs were made earlier, and aren't among the times below.", "known_error": "It missed 20 measured barriers in covalent semiconductors by 0.11 eV on average (at worst 0.75 too low).", "doubts": ["Some of these results are doubtful; see the notes after them."], "barrier_eV": 4.2, "notes_on_the_results": {"doubts": ["If the spin changes on the way, to 0 unpaired electrons, the barrier in r²SCAN could be as low as 4.01 eV. The crossing between the spins wasn't calculated.", "If the spin changes on the way, to 0 unpaired electrons, the barrier in HSE06 could be as low as 3.85 eV. The crossing between the spins wasn't calculated. That was in the earlier runs, in which HSE06 also relaxed the structures."]}}, {"method": "HSE06", "program": "dft", "how": "r²SCAN's value, plus the change from r²SCAN to HSE06 in self-consistent single points, in 128 sites at 520 eV with one mean-value k-point.", "known_error": "It missed 20 measured barriers in covalent semiconductors by 0.14 eV on average (at worst 0.76 too low).", "doubts": ["Some of these results are doubtful; see the notes after them."], "barrier_eV": 4.27, "notes_on_the_results": {"doubts": ["r²SCAN's value in the smaller cell, where this and the later corrections are taken, differs from the larger cell's by 0.27 eV."]}}, {"method": "RPA+ on r²SCAN's orbitals", "program": "dft", "how": "r²SCAN's value, plus the change from r²SCAN to exact exchange with random-phase correlation and a local short-range correction, evaluated once on r²SCAN's orbitals. That is for the whole cell of 128 sites at 500 eV, without the cores' correlation, at the one k-point (½, ½, 0).", "known_error": "It missed 19 measured barriers in covalent semiconductors by 0.11 eV on average (at worst 0.78 too low). Another k-point moved its change by up to 0.24 eV in a test with a small gap, and by 0.03 or less in four others.", "doubts": ["Some of these results are doubtful; see the notes after them."], "barrier_eV": 4.32, "each_run_with_its_scf": ["23.3 minutes on 32 vCPUs, with 29 GiB", "24.0 minutes on 32 vCPUs, with 29 GiB"], "notes_on_the_results": {"doubts": ["The program warned of lost_moment, as given below."]}}, {"method": "RPA+ on HSE06's orbitals", "program": "dft", "how": "HSE06's value, plus the change from HSE06 to exact exchange with random-phase correlation and a local short-range correction, evaluated once on HSE06's orbitals. That is for the whole cell of 128 sites at 500 eV, without the cores' correlation, at the one k-point (½, ½, 0).", "known_error": "It missed 20 measured barriers in covalent semiconductors by 0.11 eV on average (at worst 0.77 too low). Other k-points moved its change by up to 0.05 eV in five hops in Si and Ge.", "doubts": ["Some of these results are doubtful; see the notes after them."], "barrier_eV": 4.34, "each_run_with_its_scf": ["27.8 minutes on 32 vCPUs, with 37 GiB", "28.9 minutes on 32 vCPUs, with 37 GiB"], "notes_on_the_results": {"doubts": ["The program warned of lost_moment, as given below."]}}, {"method": "CCSD(T) embedded in RPA+", "program": "dft", "how": "The value in RPA+ on HSE06's orbitals, plus the change when coupled cluster with singles, doubles and perturbative triples replaces it for a region around the defect, in the same cell and at the same k-point. It keeps about 8 to 11 virtual natural orbitals for each occupied one, with an MP2 correction for more. The rest of the crystal stays in RPA+.", "known_error": "It missed 20 measured barriers in covalent semiconductors by 0.11 eV on average (at worst 0.73 too low). A larger region or more virtual orbitals moved it by up to 0.03 eV in five simple closed-shell hops.", "why_null": "It wasn't run, since a region of whole shells, with all the nearest neighbours of the atoms that change, would have over about 33 occupied orbitals, the limit that was set for these machines' memory.", "barrier_eV": null}], "warnings_in_those_runs": {"lost_moment": "An atom or the cell lost its initial magnetic moment."}, "structures": {"about": "r²SCAN's places in the smaller cell, in Å, of the atoms near the change, at the minimum and then at the saddle, where like atoms are paired by nearness. The saddle needn't lie beside the minimum, so the arrows needn't show a single hop, and an atom's periodic image may be nearer to the guest than the place that is shown.", "unit_cell_ang": [[3.56, 0.0, 0.0], [0.0, 3.56, 0.0], [0.0, 0.0, 3.56]], "supercell_ang": [[0.0, 7.12, 7.12], [7.12, 0.0, 7.12], [7.12, 7.12, 0.0]], "atoms": ["Ru 0.00 0.00 0.00 → 0.02 0.11 -0.09", "C 0.57 -1.48 1.48 → 1.02 -1.14 2.61", "C 1.09 -0.71 2.56 → 0.81 0.14 3.10", "C -0.68 -1.76 1.75 → -0.01 -1.77 1.73", "C 0.02 0.09 3.40 → -0.51 0.18 3.33", "C 1.83 -1.66 3.45 → 1.88 -1.82 3.48", "C 1.09 -2.57 0.69 → 0.88 -2.60 0.77", "C 1.94 0.19 1.72 → 1.77 0.33 1.80", "C 0.89 1.00 4.32 → 1.13 0.98 4.30", "C 1.05 -0.94 -1.14 → 1.03 -0.94 -1.15", "C -1.33 -0.91 0.89 → -1.03 -0.92 0.96", "C 1.06 1.13 0.94 → 1.01 1.22 0.94", "C -1.04 1.10 -1.12 → -1.04 1.15 -1.13", "C 1.79 1.89 3.45 → 1.89 1.98 3.47", "C 1.93 -1.73 -0.20 → 1.80 -1.70 -0.11", "C -0.90 0.98 2.53 → -1.11 1.09 2.49", "C 2.75 1.03 2.58 → 2.77 1.09 2.58", "C 2.71 -2.56 2.55 → 2.72 -2.63 2.57", "C 0.88 -2.55 4.31 → 0.90 -2.60 4.36", "C 1.83 -3.46 1.65 → 1.78 -3.48 1.66", "C -1.10 -2.67 2.66 → -0.91 -2.61 2.59", "C -0.89 -0.80 4.31 → -1.01 -0.77 4.32", "C 1.77 0.11 5.21 → 1.86 0.09 5.24", "C 2.68 -0.78 4.34 → 2.72 -0.82 4.34", "C 2.75 -0.77 0.75 → 2.65 -0.76 0.80", "C 0.01 1.92 1.69 → -0.04 1.97 1.69", "C 0.02 -3.41 -0.10 → 0.00 -3.48 -0.14", "C 1.80 0.10 -1.92 → 1.80 0.09 -1.93", "C 1.80 1.91 -0.11 → 1.80 1.95 -0.09", "C 0.02 -1.70 -1.93 → 0.01 -1.71 -1.93", "C -1.93 0.15 1.69 → -1.90 0.11 1.65", "C -1.93 -1.70 -0.16 → -1.80 -1.71 -0.08", "C -0.03 1.90 -1.91 → -0.02 1.92 -1.92", "C -1.82 0.12 -1.92 → -1.81 0.12 -1.92", "C -1.82 1.92 -0.13 → -1.83 1.94 -0.13", "C -0.03 -3.44 3.43 → -0.01 -3.47 3.45", "C 0.88 2.80 2.57 → 0.89 2.82 2.58", "C 3.60 -1.67 1.66 → 3.55 -1.66 1.68", "C 3.58 0.12 3.45 → 3.58 0.12 3.44", "C 0.00 1.89 5.22 → 0.02 1.84 5.15", "C -0.01 -1.67 5.21 → 0.00 -1.64 5.18", "C -0.90 -2.55 -1.00 → -0.88 -2.58 -1.00", "C 2.68 0.99 -1.01 → 2.66 1.00 -0.99", "C 0.88 2.78 -1.01 → 0.88 2.79 -0.99", "C -2.73 -0.78 -1.04 → -2.66 -0.79 -0.99", "C 0.88 1.00 -2.79 → 0.88 0.99 -2.79", "C -0.89 -0.78 -2.79 → -0.89 -0.78 -2.79", "C -0.89 2.78 0.76 → -0.91 2.82 0.76", "C -2.73 1.03 0.77 → -2.72 1.00 0.74", "C -1.87 -1.69 3.50 → -1.84 -1.70 3.44", "C 0.88 -4.32 2.53 → 0.88 -4.36 2.55", "C 0.88 -0.78 6.10 → 0.90 -0.77 6.09", "C -1.88 -3.51 1.68 → -1.78 -3.46 1.66", "C -1.78 1.88 3.44 → -1.87 1.94 3.42", "C -0.89 -4.32 0.79 → -0.89 -4.36 0.76"]}, "run_times": ["r²SCAN single point, in the DFT code, 3 runs (129 atoms): 14 to 16 s each on 16 vCPUs (AMD EPYC).", "HSE06 single point, in the DFT code, 2 runs (129 atoms): 56 to 72 s each on 16 vCPUs (AMD EPYC).", "RPA+ single point on r²SCAN's orbitals, in the DFT code, 2 runs (129 atoms): 1,401 to 1,439 s each on 32 vCPUs (AMD EPYC).", "RPA+ single point on HSE06's orbitals, in the DFT code, 2 runs (129 atoms): 1,666 to 1,739 s each on 32 vCPUs (AMD EPYC)."]}